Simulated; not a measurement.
{"reaction": "Ru(Me-amd)2(CO)2 + Zn(C2H5)2 → Ru(Me-amd)(C2H5)(CO)2 + Zn(Me-amd)(C2H5)", "what": "Exchange of ligands in the gas: Me-amd on Ru changes places with C2H5 on the Zn of Zn(C2H5)2.", "abbreviations": {"Me-amd": "N,N'-dimethylacetamidinate, C4H9N2"}, "about": "One reaction of two uncharged molecules in the gas. The first is a precursor for atomic layer or chemical vapour deposition, a fragment of one or the product of its earlier exchanges, and the other a co-reactant, etchant, by-product or radical that it may meet. Such reactions run where doses overlap, and are only analogues of those on a surface. The reaction was listed by rule, so the same pair may react faster in another way, and its molecules may never have been made. Each is taken as a monomer, though some, such as BH3 and many of Al's, dimerise. Formulas show which atoms are joined, and no multiple bonds.", "method": {"program": "PySCF 2.15.1, in Gaussian basis sets with density fitting. Elements beyond Kr have scalar-relativistic core potentials, and lighter ones no relativity.", "search": "The learned potential OrbMol-v2 searched each molecule's shapes, conformers and spins. It sought the path from random guesses with the bonds half made, and by drawing the free molecules together, and followed each saddle down on both sides. Isomers of one complex are taken to interconvert freely.", "structures": "The lowest few forms of each molecule and the lowest path's saddles were relaxed in ωB97X-D3(BJ), in def2-TZVP with def2-SVP on C and H. So were that path's intermediates, and the reactants' complex and the deepest one where the potential binds them by over 34 kJ/mol, in one whole spin. That functional also gave the harmonic vibrations (by finite differences), the dipoles, the Mayer bond orders and the Hirshfeld charges, whose free atoms are spherical, spin-restricted Hartree–Fock ones. A structure that is marked as repeated is ωB97X-V's instead, as are its vibrations.", "energies": "Single points on those structures in def2-TZVPD, with no counterpoise correction. ωB97M-V is the main method, and each molecule has the spin that is lowest in it. Open shells are unrestricted, and so is a singlet saddle, pair's complex or molecule with a partly filled d shell, where ωB97X-D3(BJ) finds that lower. Those states were tested for stability only in that functional, from which the others start. The d⁰ molecules of Cr, Ru and Os were tested too, unless a doubt says otherwise, but are taken as open shells only where all four functionals prefer that by 8 kJ/mol or more, since exact exchange favours it. Other singlet molecules are restricted and untested. r²SCAN has no exact exchange, and usually puts barriers too low. Spin–orbit coupling is left out, but for the levels of free O, OH and halogen atoms, which are from separate first-order PBE0 runs in our DFT code.", "thermal_terms": "Ideal gases at 1 bar, of rigid rotors with unscaled harmonic vibrations, each in one conformer. The entropy of modes under about 100 cm⁻¹ is damped by Grimme's formula. All the methods share these terms.", "rates": "Transition-state theory from the free reactants over each saddle, with Eckart's tunnelling. That is in series with their meeting, as hard spheres 5 Å across, and with the products' parting, by detailed balance with such a meeting (or for a single product, with its falling apart at kT/h). They're forward rates, in the limit of high pressure, with any complex in a steady state. An error of 10 kJ/mol changes one eightfold at 300 °C. The shared entropies' error can be tenfold too, and isn't in the spread."}, "known_errors": ["Against measurements on small molecules, ωB97M-V missed three of our five marks. Its reaction enthalpies are off by 7 kJ/mol on average (8%) in 27 cases with no transition metal, which passed, and by 20 (24%) in 14 with one, which missed. Its 16 rates of abstraction are off threefold on average, which passed. Its 12 other rates are off twentyfold, and their changes between like cases by 106%, which missed. The worst are its only two of transition metals: Ti(NMe2)4 with NH3 is ten million times too slow, for no known reason, and Fe(CO)4 with H2, which changes spin, 20,000 times too fast. Its 20 activation energies are off by 7 kJ/mol (42%), which missed. In that order CCSD(T), which lacks that Ti case, is off by 6%, 16%, elevenfold, eightfold and 21%. Four more cases have no calculated rate. Nearly all the rates are of silanes and germanes, and none is of Mo, W, Ru, Rh or Ir, nor of an exchange between centres, a silylation, an addition to an oxo or a transfer of O.", "In 47 random cases with a rate, most of them small, a separate search from other random starts gave one over ten times higher in 1 (2%), by 300,000 times, and over ten times lower in 2.", "DFT refines only the potential's lowest saddle for a stage, unless that fails. "], "molecules": {"Ru(Me-amd)2(CO)2": {"spin": "singlet", "reacting_bonds": ["Ru–N 2.09 Å, order 0.52; summed over that group's 2 donor atoms, 1.02"], "charges_e": ["Ru +0.42"], "dipole_D": 4.55, "symmetry_number": 2}, "Zn(C2H5)2": {"spin": "singlet", "reacting_bonds": ["Zn–C 1.96 Å, order 0.97"], "charges_e": ["Zn +0.48"], "dipole_D": 0.13, "symmetry_number": 2}, "Ru(Me-amd)(C2H5)(CO)2": {"repeated": "So it was repeated in ωB97X-V, which gave any structure and vibrations here. ", "spin": "singlet", "reacting_bonds": ["Ru–C 2.07 Å, order 1.05"], "charges_e": ["Ru +0.39"], "dipole_D": 4.0, "symmetry_number": 1}, "Zn(Me-amd)(C2H5)": {"spin": "singlet", "reacting_bonds": ["Zn–N 2.03 Å, order 0.52; summed over that group's 2 donor atoms, 1.00"], "charges_e": ["Zn +0.49"], "dipole_D": 2.9, "symmetry_number": 1}}, "reaction_enthalpy_at_298_K_kJ_mol": {"ωB97M-V": 13.7, "PW6B95-D3(BJ)": 8.5, "PBE0-D3(BJ)": 10.6, "r²SCAN-D4": 4.6, "range": "9.1 kJ/mol, 97% of their mean size", "signs": "agree"}, "of_which_zero_point_kJ_mol": 0.1, "reaction_entropy_at_298_K_J_mol_K": 4.8, "ωB97M-V_reaction_free_energy_at_1_bar_kJ_mol": {"100 °C": 11.3, "200 °C": 9.7, "300 °C": 7.9, "400 °C": 6.0}, "paths": [{"whole_spin": "singlet", "tries": 432, "path": "The lowest that one search found. A lower one may exist.", "another_search": "Those tries were in two searches, of which the other gave a path that DFT didn't confirm whole.", "stages": [{"saddle_between": "the reactants' complex and the products' complex, by descents on the potential, whose saddle is like this one", "imaginary_mode_cm-1": "96i", "enthalpy_over_the_free_reactants_at_298_K_kJ_mol": {"ωB97M-V": 7.2, "PW6B95-D3(BJ)": 8.3, "PBE0-D3(BJ)": 16.0, "r²SCAN-D4": 3.1, "range": "12.9 kJ/mol, 149% of their mean size", "signs": "agree"}, "of_which_zero_point_kJ_mol": 6.6, "entropy_at_298_K_J_mol_K": -235.1, "parting": ["Ru–N 2.08 Å, order 0.51; summed over that group's 2 donor atoms, 0.65", "Zn–C 2.02 Å, order 0.91"], "forming": ["Ru–C 3.19 Å, order 0.07", "Zn–N 2.14 Å, order 0.25"], "charge_on_the_first_reactants_atoms_e": 0.21, "structure_Å": "Ru 0.00 0.00 0.00; C 0.82 -0.40 -4.08; H 1.76 0.15 -4.25; H 0.17 -0.24 -4.96; H 1.08 -1.47 -4.06; N 0.17 -0.05 -2.83; C -0.19 1.20 -2.58; C -0.08 2.32 -3.59; H -1.08 2.55 -4.00; H 0.58 2.06 -4.42; H 0.30 3.24 -3.11; N -0.67 1.42 -1.37; C -1.26 2.69 -1.00; H -1.96 2.53 -0.17; H -0.51 3.43 -0.67; H -1.84 3.13 -1.83; C 2.93 0.80 -1.32; H 2.47 1.72 -1.71; H 3.91 1.09 -0.88; H 3.13 0.13 -2.17; N 2.06 0.21 -0.34; C 2.37 -0.85 0.39; C 3.73 -1.48 0.43; H 3.80 -2.25 1.22; H 3.93 -1.96 -0.54; H 4.50 -0.72 0.60; N 1.30 -1.27 1.05; C 1.25 -2.43 1.91; H 2.00 -2.37 2.71; H 0.26 -2.47 2.38; H 1.39 -3.37 1.36; C 0.01 1.18 1.37; O 0.04 1.93 2.23; C -1.73 -0.57 0.51; O -2.75 -0.92 0.88; Zn -1.30 -1.47 -2.22; C -3.07 -1.02 -3.00; H -3.84 -1.07 -2.21; H -3.34 -1.83 -3.71; C -3.18 0.33 -3.72; H -4.16 0.50 -4.19; H -2.42 0.43 -4.52; H -3.01 1.17 -3.02; C -0.30 -2.92 -1.24; H -0.32 -2.87 -0.14; H -0.92 -3.81 -1.48; C 1.14 -3.15 -1.74; H 1.70 -3.89 -1.13; H 1.72 -2.22 -1.74; H 1.14 -3.53 -2.77"}], "lowest_complexes_found": [{"what": "the products' complex", "enthalpy_over_the_free_reactants_at_298_K_kJ_mol": {"ωB97M-V": -120.1, "PW6B95-D3(BJ)": -111.2, "PBE0-D3(BJ)": -109.9, "r²SCAN-D4": -116.4, "range": "10.2 kJ/mol, 9% of their mean size", "signs": "agree"}, "entropy_at_298_K_J_mol_K": -237.2, "parting": ["Ru–N 2.31 Å, order 0.21", "Zn–C 4.70 Å, order 0.00"], "forming": ["Ru–C 2.12 Å, order 0.96", "Zn–N 2.11 Å, order 0.45; summed over that group's 2 donor atoms, 0.78"], "other_bonds_between_the_two": ["N–Zn 2.13 Å, order 0.26"], "charge_on_the_first_reactants_atoms_e": 0.06}, {"what": "the reactants' complex", "enthalpy_over_the_free_reactants_at_298_K_kJ_mol": {"ωB97M-V": -69.3, "PW6B95-D3(BJ)": -58.3, "PBE0-D3(BJ)": -59.7, "r²SCAN-D4": -63.8, "range": "11.0 kJ/mol, 18% of their mean size", "signs": "agree"}, "entropy_at_298_K_J_mol_K": -227.7, "parting": ["Ru–N 2.08 Å, order 0.50; summed over that group's 2 donor atoms, 0.92", "Zn–C 2.01 Å, order 0.96"], "forming": ["Ru–C 4.40 Å, order 0.00", "Zn–N 2.31 Å, order 0.12"], "charge_on_the_first_reactants_atoms_e": 0.29}]}], "rates": {"caution": "Some of these results are doubtful; see the notes after them.", "°C": [100, 200, 300, 400], "log10_rate_constant_cm3_per_molecule_and_s": {"ωB97M-V": [-19.6, -19.1, -18.7, -18.3], "PW6B95-D3(BJ)": [-19.7, -19.2, -18.8, -18.4], "PBE0-D3(BJ)": [-20.8, -20.0, -19.5, -19.0], "r²SCAN-D4": [-19.0, -18.6, -18.3, -18.0], "range": [1.8, 1.4, 1.2, 1.0]}, "ωB97M-V_log10_chance_per_collision": [-10.0, -9.5, -9.1, -8.8], "ωB97M-V_limited_at_300_°C_by": "a saddle", "ωB97M-V_tunnelling_factor_at_the_highest_saddle": [1.0, 1.0, 1.0, 1.0], "notes_on_the_results": {"caution": ["The other search's path has no rate, and may lie lower, so the real rate may be far higher than the one given."]}}, "doubts": ["Some of these results are doubtful; see the notes after them."], "notes_on_the_results": {"doubts": ["The other search's path has no rate, and may lie lower, so the real rate may be far higher than the one given."]}, "run_times": ["search over shapes, conformers and spins, with the learned potential OrbMol-v2, 2 runs (27 to 35 atoms): 199 to 506 s each on 16 vCPUs (AMD EPYC).", "ωB97X-D3(BJ) relaxations and vibrations, and single points in four functionals, in PySCF (35 atoms): 7,007 s on 32 vCPUs (AMD EPYC).", "search over shapes, conformers and spins, with the learned potential OrbMol-v2, 2 runs (15 to 23 atoms): 30 to 118 s each on 4 vCPUs (AMD EPYC).", "ωB97X-D3(BJ) relaxations and vibrations, and single points in four functionals, in PySCF, 2 runs (15 to 23 atoms): 303 to 1,247 s each on 8 vCPUs (AMD EPYC).", "ωB97X-D3(BJ) relaxations and vibrations, and single points in four functionals, in PySCF (27 atoms): 5,020 s on 16 vCPUs (AMD EPYC).", "search for a reaction's path, with the learned potential OrbMol-v2, 2 runs (50 atoms): 6,345 to 6,482 s each on 16 vCPUs (AMD EPYC).", "a saddle search in PySCF, with no result as it passed its time limit, 2 runs: 60,004 s each on 32 vCPUs (AMD EPYC).", "ωB97X-D3(BJ) saddle search and vibrations, and single points in four functionals, in PySCF (50 atoms): 14,081 s on 60 vCPUs (AMD EPYC).", "ωB97X-D3(BJ) relaxation of a complex, its vibrations, and single points in four functionals, in PySCF, 4 runs (50 atoms): 35,546 to 54,771 s each on 32 vCPUs (AMD EPYC).", "search for a reaction's path, with the learned potential OrbMol-v2 (50 atoms): 5,220 s on 32 vCPUs (AMD EPYC).", "a saddle search in PySCF, with no result as it passed its time limit: 60,004 s on 60 vCPUs (AMD EPYC).", "ωB97X-V relaxations and vibrations, and single points in four functionals, in PySCF (27 atoms): 6,550 s on 32 vCPUs (AMD EPYC)."]}